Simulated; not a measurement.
{"material": "Cmcm AgCuS(010) on Pmc2₁ InGaN₂(100) [wurtzite (11-20)]", "family": "junctions of semiconductors and insulators", "design": {"substrate": "InGaN2", "film": "AgCuS", "fit": 1}, "method": "One abrupt interface between two stoichiometric slabs in vacuum, at 0 K, with the film strained to the substrate. Indices are on the axes of each space group's standard setting. Each crystal was relaxed beforehand in r²SCAN+rVV10 in VASP. The learned potential PET-MAD ranked its faces and endings, and with D3 chose the arrangement, and but for magnetic metals and some other magnets set the film's thinning and inner displacements and each slab's far face, which DFT holds as they are. r²SCAN+rVV10 in our DFT code (PAW, 480 eV, dipole correction) relaxed up to 6 Å on each side of the interface, and the same atoms of each slab alone, for up to three pairs of endings. The values are those of the pair with the highest work of separation less the cost of its two cuts, which is the potential's less what the bare slabs gain in DFT. Band edges are those of the unstrained bulk crystals in HSE06, plus any spin–orbit shift from r²SCAN in VASP, lined up by the atoms' potentials in each slab's middle, and followed to the interface along any field there.", "check_against_measurements": {"summary": "The valence offsets were compared with published measurements on 103 pairs, whatever face was measured, and the conduction offsets on 40, many of them derived from measured gaps. They were 0.91 and 0.93 eV off (root mean square). Half of the valence offsets were within 0.38 eV, but 19 missed by over 1 eV, and the worst by 3.9 eV. Sorted afterwards, those with a face that is said to be made neutral by a partly filled plane, or with a warning of a field, did no better than predicting no change, and those with a gap of over 6 eV were about 1.2 eV off. The work and the dipole are unchecked. About a fifth of the library was added after this comparison: most of its magnets, ordered alloys and semimetals, every crystal of over 24 atoms, and those with Pr, Nd or a noble gas.", "properties": {"valence offset": {"bar": "missed, with a mean error in a change of 0.92 eV, against a bar of 0.35 and 1.76 for predicting no change", "least_change_taken_as_resolved": "0.95 eV"}, "conduction offset": {"bar": "missed, with a mean error in a change of 0.70 eV, against a bar of 0.35 and 1.42 for predicting no change", "least_change_taken_as_resolved": "0.95 eV"}}}, "warnings": ["Under this face, InGaN₂'s ordered cell has planes with unlike shares of In and Ga, where a random alloy's are alike. So its bare levels and the values belong to this ordering and ending, and needn't be the alloy's.", "InGaN₂ is a small ordered cell, which stands for a crystal whose mixed atoms are usually disordered. Its gap and band edges may differ from a random one's by a few tenths of an eV.", "Nothing tests how far the two crystals would react in time, or whether this interface could be grown. Other faces, endings or oxygen contents can give very different values."], "caution": "Some of these results are doubtful; see the notes after them.", "substrate": {"formula": "InGaN2", "space_group": "Pmc2_1", "lattice_lengths_A": [3.341, 5.848, 5.45], "face": "(100)", "cells_in_the_ending": 1, "outer_planes_before_relaxing": "In₂N₂, Ga₂N₂ at 1.7 Å", "on_the_relaxed_bare_face": "each element's outermost atom lies at a depth of 0.0 Å for N, 0.1 Å for In and 1.6 Å for Ga", "hse06_gap_eV": 1.59, "r2scan_rvv10_gap_without_spin_orbit_coupling_eV": 0.82, "spin_orbit_coupling_included": true, "bare_ionisation_energy_eV": 5.53, "bare_electron_affinity_eV": 3.94}, "film": {"formula": "AgCuS", "space_group": "Cmcm", "lattice_lengths_A": [3.934, 6.718, 8.112], "face": "(010)", "cells_in_the_ending": 1, "outer_planes_before_relaxing": "S, Ag₂Cu at 1.3 Å, Cu at 1.6 Å, S at 2.7 Å", "on_the_relaxed_bare_face": "each element's outermost atom lies at a depth of 0.0 Å for S, 1.0 Å for Cu and 1.3 Å for Ag", "note": "The lattice lengths are the unstrained crystal's, and the bare levels the strained film's.", "hse06_gap_eV": 1.13, "r2scan_rvv10_gap_without_spin_orbit_coupling_eV": 0.47, "spin_orbit_coupling_included": true, "bare_ionisation_energy_eV": 5.89, "bare_electron_affinity_eV": 4.76}, "fit": "2 cells of AgCuS(010) on 2 of InGaN₂(100), with [001] along [01-1], in 63.7 Å² and 196 atoms; the film is strained by +3.9% and −3.8% in the plane and −0.3% along its normal", "values": {"valence_offset_eV": 0.89, "conduction_offset_eV": 0.42, "work_of_separation_J_per_m2": 1.22, "shortest_distance_across_A": 1.74, "interface_dipole_eV": 1.24, "alignment": "staggered (type II), with the lower conduction edge in InGaN₂ and the higher valence edge in AgCuS"}, "standard_errors": {"valence_offset_eV": 0.2, "conduction_offset_eV": 0.2, "interface_dipole_eV": 0.2}, "definitions": {"valence_offset_eV": "The film's valence edge less the substrate's.", "conduction_offset_eV": "The film's conduction edge less the substrate's.", "work_of_separation_J_per_m2": "The energy to part the interface into two relaxed slabs, with the film still strained.", "shortest_distance_across_A": "The shortest distance between an atom of the substrate and one of the film.", "interface_dipole_eV": "How far joining raises the film's levels against the substrate's, from where a common vacuum level puts them.", "standard_errors": "Rough allowances for tied endings, a field in a slab, charge in r²SCAN's bands or a semimetal's gap on the k-mesh. They aren't statistical, and leave out the method's own error."}, "search": ["the learned potential PET-MAD, with D3's dispersion, relaxed 32 placings of 2 pairs of endings, and has a work of separation of 1.18 J/m² for this one", "InGaN₂ ends, before relaxing and in one cell of its face, in In₂N₂, Ga₂N₂ at 1.7 Å", "AgCuS ends, before relaxing and in one cell of its face, in S, Ag₂Cu at 1.3 Å, Cu at 1.6 Å, S at 2.7 Å", "InGaN₂'s indices are on its ordered cell's axes, and its (100) is the (11-20) face of its parent wurtzite"], "other_endings": ["in the same DFT with InGaN₂ ending in Ga₂N₂, In₂N₂ at 1.7 Å, which ranks 0.20 J/m² behind: valence offset +1.33 eV, conduction offset +0.87 eV, dipole +0.51 eV and work of separation 1.03 J/m², with a bare ionisation energy of 6.71 eV for InGaN₂ and Cu–N nearest across (its joined cell's furthest atom, of Ag, moved 2.31 Å; less sure, for charge in r²SCAN's own bands, a rearranged joined cell and a rearranged bare slab)"], "bonding": "shortest distance across 1.74 Å (S–N, the film's atom first); contacts within 1.17 times their covalent radii and 0.7 Å of both atoms' shortest: S–N 1.6 per nm² at 1.74 Å, Ag–N 4.7 per nm² at 2.19–2.27 Å, S–In 1.6 per nm² at 2.45 Å, Ag–In 4.7 per nm² at 2.78–3.01 Å, Cu–In 1.6 per nm² at 2.79 Å", "structure": {"cell_A": [[5.45, 5.848, 0.0], [-5.45, 5.848, 0.0], [0.0, 0.0, 60.48]], "symbols": "Ga Ga N N In In N N Ga Ga N N In In N N Ga Ga N N In In N N Ga Ga N N In In N N Ga Ga N N In In N N Ga Ga N N In In N N Ga Ga N N In In N N Ga Ga N N In In N N Ga Ga N N In In N N Ga Ga N N In In N N Ga Ga N N In In N N Ga Ga N N In In N N Ga Ga N N In In N N Ga Ga N N In In N N S Cu Ag Ag Cu S S Cu Ag Ag Cu S S Cu Ag Ag Cu S S Cu Ag Ag Cu S S Cu Ag Ag Cu S S Cu Ag Ag Cu S S Cu Ag Ag Cu S S Cu Ag Ag Cu S S Cu Ag Ag Cu S S Cu Ag Ag Cu S S Cu Ag Ag Cu S S Cu Ag Ag Cu S S Cu Ag Ag Cu S S Cu Ag Ag Cu S", "substrate_atoms": 112, "positions_from_the_learned_potential_A": [[2.82, 3.64, 7.51], [0.09, 2.21, 7.51], [-0.83, 9.63, 7.19], [1.89, 2.07, 7.19], [-0.02, 4.88, 8.82], [-2.74, 6.82, 8.83], [2.15, 4.76, 8.93], [-0.58, 6.94, 8.93], [2.74, 3.85, 10.6], [0.01, 2.0, 10.6], [-0.77, 9.63, 10.55], [-3.49, 7.92, 10.55], [0.0, 4.84, 12.24], [-2.72, 6.86, 12.24], [2.17, 4.77, 12.24], [-0.55, 6.93, 12.24], [2.73, 3.86, 13.91], [0.01, 1.99, 13.91], [-0.77, 9.61, 13.91], [-3.5, 7.93, 13.91], [0.0, 4.84, 15.58], [-2.72, 6.86, 15.58], [2.17, 4.77, 15.58], [-0.55, 6.93, 15.58], [2.73, 3.86, 17.25], [0.01, 1.99, 17.25], [-0.77, 9.61, 17.25], [-3.5, 7.93, 17.25], [0.0, 4.84, 18.92], [-2.72, 6.86, 18.92], [2.17, 4.77, 18.92], [-0.55, 6.93, 18.92], [2.73, 3.86, 20.59], [0.01, 1.99, 20.59], [-0.77, 9.61, 20.59], [-3.5, 7.93, 20.59], [0.0, 4.84, 22.26], [-2.72, 6.86, 22.26], [2.17, 4.77, 22.26], [-0.55, 6.93, 22.26], [2.73, 3.86, 23.93], [0.01, 1.99, 23.93], [-0.77, 9.61, 23.93], [-3.5, 7.93, 23.93], [-0.0, 4.83, 25.64], [-2.71, 6.85, 25.6], [2.17, 4.77, 25.58], [-0.54, 6.91, 25.57], [2.72, 3.88, 27.25], [0.01, 2.0, 27.15], [-0.79, 9.59, 27.31], [1.94, 2.11, 27.25], [-0.01, 4.74, 29.12], [-2.76, 6.86, 28.93], [2.12, 4.79, 28.86], [-0.64, 6.8, 28.79], [-2.63, 3.64, 7.51], [0.09, 8.06, 7.51], [-0.83, 3.78, 7.19], [1.89, 7.91, 7.19], [-0.02, 10.72, 8.82], [2.7, 6.82, 8.83], [-3.3, 4.76, 8.93], [-0.58, 1.09, 8.93], [-2.71, 3.85, 10.6], [0.01, 7.85, 10.6], [-0.77, 3.78, 10.55], [1.96, 7.92, 10.55], [0.0, 10.69, 12.24], [2.73, 6.86, 12.24], [-3.28, 4.77, 12.24], [-0.55, 1.08, 12.24], [-2.72, 3.86, 13.91], [0.01, 7.84, 13.91], [-0.77, 3.76, 13.91], [1.95, 7.93, 13.91], [0.0, 10.69, 15.58], [2.73, 6.86, 15.58], [-3.28, 4.77, 15.58], [-0.55, 1.08, 15.58], [-2.72, 3.86, 17.25], [0.01, 7.84, 17.25], [-0.77, 3.76, 17.25], [1.95, 7.93, 17.25], [0.0, 10.69, 18.92], [2.73, 6.86, 18.92], [-3.28, 4.77, 18.92], [-0.55, 1.08, 18.92], [-2.72, 3.86, 20.59], [0.01, 7.84, 20.59], [-0.77, 3.76, 20.59], [1.95, 7.93, 20.59], [0.0, 10.69, 22.26], [2.73, 6.86, 22.26], [-3.28, 4.77, 22.26], [-0.55, 1.08, 22.26], [-2.72, 3.86, 23.93], [0.01, 7.84, 23.93], [-0.77, 3.76, 23.93], [1.95, 7.93, 23.93], [0.0, 10.66, 25.64], [2.71, 6.85, 25.6], [-3.27, 4.77, 25.58], [-0.57, 1.05, 25.56], [-2.73, 3.87, 27.25], [-0.02, 7.8, 27.25], [-0.78, 3.74, 27.33], [1.94, 7.93, 27.29], [-0.02, 10.52, 29.1], [2.69, 6.82, 28.94], [-3.38, 4.85, 28.78], [-0.54, 0.98, 28.76], [0.13, 6.81, 53.29], [1.52, 5.37, 52.28], [-1.22, 5.43, 51.84], [1.49, 8.14, 51.8], [-1.38, 2.0, 51.09], [0.32, 0.85, 50.52], [1.48, 5.24, 49.9], [2.85, 3.8, 48.86], [0.17, 3.87, 48.34], [2.87, 6.72, 48.57], [0.15, 0.87, 48.19], [-1.23, 2.3, 47.12], [2.86, 3.76, 46.55], [1.49, 5.23, 45.49], [-1.23, 5.23, 45.16], [1.49, 8.15, 45.17], [-1.23, 2.3, 44.84], [-2.6, 3.76, 43.78], [1.49, 5.22, 43.2], [0.13, 6.69, 42.14], [0.13, 3.76, 41.81], [2.85, 6.69, 41.82], [-2.6, 3.76, 41.49], [-1.23, 2.3, 40.43], [0.13, 6.68, 39.85], [1.49, 5.23, 38.79], [-1.23, 5.23, 38.46], [1.49, 8.15, 38.47], [-1.23, 2.3, 38.14], [-2.6, 3.76, 37.08], [1.49, 5.22, 36.5], [0.03, 6.52, 35.38], [0.17, 3.6, 35.33], [2.76, 6.78, 35.21], [-2.61, 3.81, 34.76], [-1.19, 2.25, 33.9], [-0.47, 6.64, 33.18], [1.78, 6.16, 32.74], [-2.39, 4.12, 30.57], [-0.31, 8.09, 30.53], [-1.04, 1.98, 31.73], [2.21, 7.69, 31.2], [2.85, 3.89, 53.29], [-1.21, 8.3, 52.28], [1.51, 2.51, 51.84], [4.21, 5.21, 51.8], [-4.11, 4.92, 51.09], [-2.41, 3.78, 50.52], [-1.25, 8.17, 49.9], [0.13, 6.72, 48.86], [-2.55, 6.8, 48.34], [0.15, 9.64, 48.57], [-2.58, 3.8, 48.19], [-3.96, 5.22, 47.12], [0.13, 6.68, 46.55], [-1.23, 8.15, 45.49], [1.49, 2.3, 45.16], [4.22, 5.23, 45.17], [-3.96, 5.22, 44.84], [0.13, 0.84, 43.78], [-1.23, 8.15, 43.2], [2.86, 3.76, 42.14], [-2.6, 6.69, 41.81], [0.13, 9.62, 41.82], [0.13, 0.84, 41.49], [-3.96, 5.22, 40.43], [2.86, 3.76, 39.85], [-1.23, 8.15, 38.79], [1.49, 2.3, 38.46], [4.22, 5.23, 38.47], [-3.96, 5.22, 38.14], [0.13, 0.84, 37.08], [-1.23, 8.15, 36.5], [2.89, 3.7, 35.35], [-2.65, 6.77, 34.87], [0.15, 9.4, 34.94], [0.13, 0.63, 34.78], [-4.04, 5.09, 33.54], [2.26, 4.04, 33.18], [-1.49, 8.55, 32.86], [-0.08, 4.37, 31.99], [3.17, 4.21, 30.72], [0.15, 10.25, 31.85], [0.34, 1.68, 30.09]], "relaxed_positions_A": [[2.82, 3.64, 7.51], [0.09, 2.21, 7.51], [-0.83, 9.63, 7.19], [1.89, 2.07, 7.19], [-0.02, 4.88, 8.82], [-2.74, 6.82, 8.83], [2.15, 4.76, 8.93], [-0.58, 6.94, 8.93], [2.74, 3.85, 10.6], [0.01, 2.0, 10.6], [-0.77, 9.63, 10.55], [-3.49, 7.92, 10.55], [0.0, 4.84, 12.24], [-2.72, 6.86, 12.24], [2.17, 4.77, 12.24], [-0.55, 6.93, 12.24], [2.73, 3.86, 13.91], [0.01, 1.99, 13.91], [-0.77, 9.61, 13.91], [-3.5, 7.93, 13.91], [0.0, 4.84, 15.58], [-2.72, 6.86, 15.58], [2.17, 4.77, 15.58], [-0.55, 6.93, 15.58], [2.73, 3.86, 17.25], [0.01, 1.99, 17.25], [-0.77, 9.61, 17.25], [-3.5, 7.93, 17.25], [0.0, 4.84, 18.92], [-2.72, 6.86, 18.92], [2.17, 4.77, 18.92], [-0.55, 6.93, 18.92], [2.73, 3.86, 20.59], [0.01, 1.99, 20.59], [-0.77, 9.61, 20.59], [-3.5, 7.93, 20.59], [0.0, 4.84, 22.26], [-2.72, 6.86, 22.26], [2.17, 4.77, 22.26], [-0.55, 6.93, 22.26], [2.73, 3.86, 23.93], [0.01, 1.99, 23.93], [-0.77, 9.61, 23.93], [-3.5, 7.93, 23.93], [-0.01, 4.84, 25.63], [-2.71, 6.85, 25.6], [2.17, 4.78, 25.58], [-0.55, 6.92, 25.58], [2.73, 3.89, 27.25], [0.01, 2.0, 27.15], [-0.78, 9.6, 27.33], [1.94, 2.12, 27.24], [-0.0, 4.74, 29.05], [-2.76, 6.9, 28.92], [2.12, 4.81, 28.83], [-0.65, 6.79, 28.81], [-2.63, 3.64, 7.51], [0.09, 8.06, 7.51], [-0.83, 3.78, 7.19], [1.89, 7.91, 7.19], [-0.02, 10.72, 8.82], [2.7, 6.82, 8.83], [-3.3, 4.76, 8.93], [-0.58, 1.09, 8.93], [-2.71, 3.85, 10.6], [0.01, 7.85, 10.6], [-0.77, 3.78, 10.55], [1.96, 7.92, 10.55], [0.0, 10.69, 12.24], [2.73, 6.86, 12.24], [-3.28, 4.77, 12.24], [-0.55, 1.08, 12.24], [-2.72, 3.86, 13.91], [0.01, 7.84, 13.91], [-0.77, 3.76, 13.91], [1.95, 7.93, 13.91], [0.0, 10.69, 15.58], [2.73, 6.86, 15.58], [-3.28, 4.77, 15.58], [-0.55, 1.08, 15.58], [-2.72, 3.86, 17.25], [0.01, 7.84, 17.25], [-0.77, 3.76, 17.25], [1.95, 7.93, 17.25], [0.0, 10.69, 18.92], [2.73, 6.86, 18.92], [-3.28, 4.77, 18.92], [-0.55, 1.08, 18.92], [-2.72, 3.86, 20.59], [0.01, 7.84, 20.59], [-0.77, 3.76, 20.59], [1.95, 7.93, 20.59], [0.0, 10.69, 22.26], [2.73, 6.86, 22.26], [-3.28, 4.77, 22.26], [-0.55, 1.08, 22.26], [-2.72, 3.86, 23.93], [0.01, 7.84, 23.93], [-0.77, 3.76, 23.93], [1.95, 7.93, 23.93], [-0.0, 10.66, 25.64], [2.7, 6.87, 25.61], [-3.28, 4.77, 25.58], [-0.57, 1.05, 25.56], [-2.74, 3.89, 27.26], [-0.02, 7.81, 27.27], [-0.8, 3.75, 27.31], [1.93, 7.95, 27.3], [-0.03, 10.54, 29.15], [2.7, 6.84, 28.93], [-3.38, 4.89, 28.78], [-0.53, 1.05, 28.8], [0.07, 6.73, 53.29], [1.46, 5.29, 52.28], [-1.27, 5.35, 51.84], [1.43, 8.06, 51.8], [-1.44, 1.91, 51.09], [0.26, 0.77, 50.52], [1.42, 5.16, 49.9], [2.8, 3.71, 48.86], [0.12, 3.79, 48.34], [2.82, 6.63, 48.57], [0.09, 0.79, 48.19], [-1.29, 2.22, 47.12], [2.8, 3.68, 46.55], [1.44, 5.14, 45.49], [-1.29, 5.14, 45.16], [1.44, 8.07, 45.17], [-1.29, 2.22, 44.84], [-2.65, 3.68, 43.77], [1.44, 5.14, 43.2], [0.07, 6.61, 42.14], [0.07, 3.68, 41.81], [2.8, 6.61, 41.82], [-2.65, 3.68, 41.49], [-1.29, 2.22, 40.43], [0.08, 6.6, 39.85], [1.44, 5.14, 38.79], [-1.29, 5.14, 38.46], [1.44, 8.07, 38.47], [-1.29, 2.22, 38.14], [-2.65, 3.68, 37.08], [1.44, 5.14, 36.5], [0.04, 6.52, 35.42], [0.05, 3.55, 35.4], [2.76, 6.54, 35.07], [-2.69, 3.63, 34.8], [-1.2, 2.16, 33.91], [-0.42, 6.56, 33.18], [1.87, 5.92, 32.54], [-2.71, 4.24, 30.77], [-0.3, 8.09, 30.56], [-1.02, 1.88, 31.75], [2.23, 7.62, 31.2], [2.8, 3.8, 53.29], [-1.26, 8.22, 52.28], [1.45, 2.42, 51.84], [4.16, 5.13, 51.8], [-4.16, 4.84, 51.09], [-2.46, 3.69, 50.52], [-1.3, 8.09, 49.9], [0.07, 6.64, 48.86], [-2.61, 6.71, 48.34], [0.09, 9.56, 48.57], [-2.63, 3.71, 48.19], [-4.01, 5.14, 47.12], [0.08, 6.6, 46.55], [-1.29, 8.07, 45.49], [1.44, 2.22, 45.16], [4.16, 5.15, 45.17], [-4.02, 5.14, 44.84], [0.07, 0.76, 43.77], [-1.29, 8.06, 43.2], [2.8, 3.68, 42.14], [-2.65, 6.61, 41.81], [0.07, 9.53, 41.82], [0.07, 0.76, 41.49], [-4.01, 5.14, 40.43], [2.8, 3.68, 39.85], [-1.29, 8.07, 38.79], [1.44, 2.22, 38.46], [4.16, 5.15, 38.47], [-4.02, 5.14, 38.14], [0.07, 0.76, 37.08], [-1.29, 8.06, 36.5], [2.79, 3.59, 35.32], [-2.64, 6.69, 34.82], [0.02, 9.41, 34.92], [0.16, 0.55, 34.8], [-4.01, 5.01, 33.55], [2.13, 3.81, 33.13], [-1.58, 8.4, 32.83], [-0.27, 4.34, 32.02], [3.19, 4.2, 30.73], [0.09, 10.24, 31.92], [0.3, 1.9, 30.07]], "largest_force_eV_per_A": 0.039}, "notes_on_the_results": {"warnings": ["In r²SCAN's narrower gaps the two crystals' bands overlap, so charge that passes between them may make the offsets too small.", "The joined cell has rearranged, moving an atom of Ag in AgCuS by 2.7 Å, and another search could end elsewhere.", "The crystals have begun to react or mix, and the values include that. These atoms have lost at least half of their shortest bonds to their own crystal, and are bonded to the other: 1 Cu of AgCuS (from S to In) and 1 S of AgCuS (from Ag to N).", "Alone, the slab of AgCuS has rearranged, moving an atom of Cu by 2.0 Å. Its bare levels are that slab's, and the work is measured against it."]}, "run_times": ["structure search with the learned potential PET-MAD and D3 (196 atoms): 454 s on 16 vCPUs (AMD EPYC).", "r²SCAN+rVV10 potentials and edges of a bulk crystal in our DFT code, 2 runs (6 to 8 atoms): 4 to 9 s each on 16 vCPUs (AMD EPYC).", "HSE06 band edges of a bulk crystal in our DFT code, 2 runs (6 to 8 atoms): 13 to 22 s each on 16 vCPUs (AMD EPYC).", "r²SCAN+rVV10 relaxation of a slab in our DFT code, 5 runs (84 to 196 atoms): 78 to 1,756 s each on 16 vCPUs (Intel Xeon).", "r²SCAN+rVV10 single point of a slab in our DFT code, 2 runs (196 atoms): 297 to 345 s each on 60 vCPUs (Intel Xeon).", "r²SCAN+rVV10 single point of a slab in our DFT code, 3 runs (84 to 112 atoms): 94 to 154 s each on 16 vCPUs (AMD EPYC, Intel Xeon)."]}